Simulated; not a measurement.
{"series": "Wet etching of Ga(OH)₂(H₂O)–AsH₂ by OH⁻", "what_changes": "the number of explicit waters", "about": "These values are gathered from the members' own records, and the series may have further members that aren't given here. A pair of members is compared in the methods that have both. The methods disagree on it if two put it in opposite orders, each by more than any stated margin, and it's otherwise too close to tell if one is within that margin. Signs are counted likewise. A percentage is null where the mean size is within the margin. Agreement between methods doesn't show that they're right.", "quantities": [{"quantity": "the free-energy barrier at 25 °C, in kJ/mol, as the largest rise from the separate reactants, their complex or an intermediate", "methods_and_checks": ["Each cluster is a free molecule, whose name gives the bond that breaks after a dash, or as atoms 1 and 2 of its SMILES, and one step's rate isn't a film's etch rate. The functionals' values are def2-TZVPD single points by PySCF 2.15.1, in SMD water unless another continuum is named, on B3LYP-D4's structures, which a learned potential proposed, and with B3LYP-D4's vibrations. Any CCSD(T) is Psi4 1.11's DLPNO, with MP2's correction to the basis limit and ωB97M-V's solvation. The separate reactants are the cluster alone, and the etchant with its waters, each at 1 mol/L but for water, which is pure. Every method's barrier is along the path whose top is the lowest found by ωB97M-V, though it may start from a minimum beside that path, and every method's highest free energy is on that same path, which needn't be the lowest by the other methods. These calculations missed their check against measurements. ωB97M-V's barriers are 13 kJ/mol (17%) off on average for molecules in water, and order 49 of 53 clearly different pairs rightly, but its differences are about as far off as the measured ones are large. Against films' etch rates it's 27 kJ/mol (30%) off for Si, Ge and their compounds, and 44 (54%) too low for metals' oxides. It orders only 24 of 35 clear pairs of films rightly, and wrongly makes nitride faster than silica in dilute HF, and Ge slower than Si in H₂O₂.", "A metal starts with at most four neighbours here, fewer than it has in many solids, and so may react far more easily than its film. Its levels include its uptake of water, which is taken to be fast, so they aren't like for like with a nonmetal's. It can take up only the case's own few waters, which it shares with any second metal, so it may still have too few.", {"for": ["no further water molecules", "1 further water molecule"], "about": "The continuum alone hydrates a small ion too weakly, so with few waters the separate reactants lie too high, by tens of kJ/mol where there are none, and the levels above them are too low. The barrier can still be much higher, with so little water to carry a proton or hydrate the group that leaves."}, "Water's own path also runs in such a bath, so a barrier above water's doesn't mean that this etchant slows the step."], "members": [{"member": "no further water molecules", "note": "Hydrolysis.", "ωB97M-V": 95.1, "PBE0-D3(BJ)": 98.6, "r²SCAN-D4": 95.0, "LC-ωPBE-D3(BJ)": 102.4, "CCSD(T)": 99.7, "ωB97M-V in C-PCM": 91.0}, {"member": "1 further water molecule", "note": "Hydrolysis.", "ωB97M-V": 89.3, "PBE0-D3(BJ)": 93.5, "r²SCAN-D4": 90.5, "LC-ωPBE-D3(BJ)": 94.8, "CCSD(T)": 93.6, "ωB97M-V in C-PCM": 85.4}, {"member": "2 further water molecules", "note": "Hydrolysis.", "ωB97M-V": 87.8, "PBE0-D3(BJ)": 90.2, "r²SCAN-D4": 87.1, "LC-ωPBE-D3(BJ)": 91.5, "ωB97M-V in C-PCM": 87.0}, {"member": "3 further water molecules", "note": "Hydrolysis.", "ωB97M-V": 82.7, "PBE0-D3(BJ)": 82.3, "r²SCAN-D4": 80.9, "LC-ωPBE-D3(BJ)": 85.3, "CCSD(T)": 88.5, "ωB97M-V in C-PCM": 78.7}, {"member": "4 further water molecules", "note": "Hydrolysis. Its record lists a doubt.", "ωB97M-V": 82.5, "PBE0-D3(BJ)": 83.1, "r²SCAN-D4": 81.5, "LC-ωPBE-D3(BJ)": 80.8, "ωB97M-V in C-PCM": 82.2}, {"member": "6 further water molecules", "note": "Hydrolysis. Its record lists a doubt.", "ωB97M-V": 76.9, "PBE0-D3(BJ)": 74.9, "r²SCAN-D4": 73.4, "LC-ωPBE-D3(BJ)": 74.9, "ωB97M-V in C-PCM": 78.3}], "agreement": {"margin": 4.0, "all methods": {"on_each_member's_sign": {"agree": 6, "disagree": 0}, "on_each_pair's_order": {"agree": 9, "disagree": 0, "too_close_to_tell": 6}}, "PBE0-D3(BJ) against ωB97M-V": {"on_each_member's_sign": {"agree": 6, "disagree": 0}, "on_each_pair's_order": {"agree": 13, "disagree": 0, "too_close_to_tell": 2}, "mean_difference": 1.38, "mean_absolute_difference_as_percent_of_the_mean_size": 2.5, "mean_absolute_difference_in_changes_between_members_as_percent_of_their_mean_size": 38.2}, "r²SCAN-D4 against ωB97M-V": {"on_each_member's_sign": {"agree": 6, "disagree": 0}, "on_each_pair's_order": {"agree": 13, "disagree": 0, "too_close_to_tell": 2}, "mean_difference": -0.983, "mean_absolute_difference_as_percent_of_the_mean_size": 1.6, "mean_absolute_difference_in_changes_between_members_as_percent_of_their_mean_size": 24.8}, "LC-ωPBE-D3(BJ) against ωB97M-V": {"on_each_member's_sign": {"agree": 6, "disagree": 0}, "on_each_pair's_order": {"agree": 13, "disagree": 0, "too_close_to_tell": 2}, "mean_difference": 2.57, "mean_absolute_difference_as_percent_of_the_mean_size": 4.4, "mean_absolute_difference_in_changes_between_members_as_percent_of_their_mean_size": 59.4}, "ωB97M-V in C-PCM against ωB97M-V": {"on_each_member's_sign": {"agree": 6, "disagree": 0}, "on_each_pair's_order": {"agree": 9, "disagree": 0, "too_close_to_tell": 6}, "mean_difference": -1.95, "mean_absolute_difference_as_percent_of_the_mean_size": 2.8, "mean_absolute_difference_in_changes_between_members_as_percent_of_their_mean_size": 35.8}, "CCSD(T) against ωB97M-V": {"on_each_member's_sign": {"agree": 3, "disagree": 0}, "on_each_pair's_order": {"agree": 3, "disagree": 0}, "mean_difference": 4.9, "mean_absolute_difference_as_percent_of_the_mean_size": 5.5, "mean_absolute_difference_in_changes_between_members_as_percent_of_their_mean_size": 12.1}}}, {"quantity": "the path's highest free energy above the separate reactants at 25 °C, in kJ/mol", "methods_and_checks": ["Each cluster is a free molecule, whose name gives the bond that breaks after a dash, or as atoms 1 and 2 of its SMILES, and one step's rate isn't a film's etch rate. The functionals' values are def2-TZVPD single points by PySCF 2.15.1, in SMD water unless another continuum is named, on B3LYP-D4's structures, which a learned potential proposed, and with B3LYP-D4's vibrations. Any CCSD(T) is Psi4 1.11's DLPNO, with MP2's correction to the basis limit and ωB97M-V's solvation. The separate reactants are the cluster alone, and the etchant with its waters, each at 1 mol/L but for water, which is pure. Every method's barrier is along the path whose top is the lowest found by ωB97M-V, though it may start from a minimum beside that path, and every method's highest free energy is on that same path, which needn't be the lowest by the other methods. These calculations missed their check against measurements. ωB97M-V's barriers are 13 kJ/mol (17%) off on average for molecules in water, and order 49 of 53 clearly different pairs rightly, but its differences are about as far off as the measured ones are large. Against films' etch rates it's 27 kJ/mol (30%) off for Si, Ge and their compounds, and 44 (54%) too low for metals' oxides. It orders only 24 of 35 clear pairs of films rightly, and wrongly makes nitride faster than silica in dilute HF, and Ge slower than Si in H₂O₂.", "A metal starts with at most four neighbours here, fewer than it has in many solids, and so may react far more easily than its film. Its levels include its uptake of water, which is taken to be fast, so they aren't like for like with a nonmetal's. It can take up only the case's own few waters, which it shares with any second metal, so it may still have too few.", {"for": ["no further water molecules", "1 further water molecule"], "about": "The continuum alone hydrates a small ion too weakly, so with few waters the separate reactants lie too high, by tens of kJ/mol where there are none, and the levels above them are too low. The barrier can still be much higher, with so little water to carry a proton or hydrate the group that leaves."}, "Water's own path also runs in such a bath, so a barrier above water's doesn't mean that this etchant slows the step."], "members": [{"member": "no further water molecules", "ωB97M-V": 1.8, "PBE0-D3(BJ)": 0.5, "r²SCAN-D4": -6.5, "LC-ωPBE-D3(BJ)": 6.9, "CCSD(T)": 4.8, "ωB97M-V in C-PCM": -38.5}, {"member": "1 further water molecule", "ωB97M-V": 21.7, "PBE0-D3(BJ)": 23.8, "r²SCAN-D4": 17.8, "LC-ωPBE-D3(BJ)": 28.0, "CCSD(T)": 23.5, "ωB97M-V in C-PCM": -12.3}, {"member": "2 further water molecules", "ωB97M-V": 32.0, "PBE0-D3(BJ)": 32.0, "r²SCAN-D4": 26.3, "LC-ωPBE-D3(BJ)": 37.8, "ωB97M-V in C-PCM": 4.7}, {"member": "3 further water molecules", "ωB97M-V": 36.5, "PBE0-D3(BJ)": 34.8, "r²SCAN-D4": 28.8, "LC-ωPBE-D3(BJ)": 43.4, "CCSD(T)": 42.4, "ωB97M-V in C-PCM": 11.3}, {"member": "4 further water molecules", "ωB97M-V": 38.4, "PBE0-D3(BJ)": 33.4, "r²SCAN-D4": 29.6, "LC-ωPBE-D3(BJ)": 40.4, "ωB97M-V in C-PCM": 13.2}, {"member": "6 further water molecules", "ωB97M-V": 29.1, "PBE0-D3(BJ)": 22.1, "r²SCAN-D4": 17.1, "LC-ωPBE-D3(BJ)": 31.1, "ωB97M-V in C-PCM": 9.6}], "agreement": {"margin": 4.0, "all methods": {"on_each_member's_sign": {"agree": 4, "disagree": 2}, "on_each_pair's_order": {"agree": 8, "disagree": 1, "too_close_to_tell": 6}}, "PBE0-D3(BJ) against ωB97M-V": {"on_each_member's_sign": {"agree": 5, "disagree": 0, "too_close_to_tell": 1}, "on_each_pair's_order": {"agree": 10, "disagree": 0, "too_close_to_tell": 5}, "mean_difference": -2.15, "mean_absolute_difference_as_percent_of_the_mean_size": 10.7, "mean_absolute_difference_in_changes_between_members_as_percent_of_their_mean_size": 26.4}, "r²SCAN-D4 against ωB97M-V": {"on_each_member's_sign": {"agree": 5, "disagree": 0, "too_close_to_tell": 1}, "on_each_pair's_order": {"agree": 10, "disagree": 0, "too_close_to_tell": 5}, "mean_difference": -7.73, "mean_absolute_difference_as_percent_of_the_mean_size": 29.1, "mean_absolute_difference_in_changes_between_members_as_percent_of_their_mean_size": 21.9}, "LC-ωPBE-D3(BJ) against ωB97M-V": {"on_each_member's_sign": {"agree": 5, "disagree": 0, "too_close_to_tell": 1}, "on_each_pair's_order": {"agree": 11, "disagree": 0, "too_close_to_tell": 4}, "mean_difference": 4.68, "mean_absolute_difference_as_percent_of_the_mean_size": 17.6, "mean_absolute_difference_in_changes_between_members_as_percent_of_their_mean_size": 16.5}, "ωB97M-V in C-PCM against ωB97M-V": {"on_each_member's_sign": {"agree": 4, "disagree": 1, "too_close_to_tell": 1}, "on_each_pair's_order": {"agree": 11, "disagree": 0, "too_close_to_tell": 4}, "mean_difference": -28.6, "mean_absolute_difference_as_percent_of_the_mean_size": 107.5, "mean_absolute_difference_in_changes_between_members_as_percent_of_their_mean_size": 57.5}, "CCSD(T) against ωB97M-V": {"on_each_member's_sign": {"agree": 2, "disagree": 0, "too_close_to_tell": 1}, "on_each_pair's_order": {"agree": 3, "disagree": 0}, "mean_difference": 3.57, "mean_absolute_difference_as_percent_of_the_mean_size": 17.8, "mean_absolute_difference_in_changes_between_members_as_percent_of_their_mean_size": 11.8}}}]}